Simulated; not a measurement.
{"series": "Adsorption of CoCp2 on bixbyite In₂O₃(111)", "what_changes": "how the surface is ended", "about": "These values are gathered from the members' own records, and the series may have further members that aren't given here. A pair of members is compared in the methods that have both. The methods disagree on it if two put it in opposite orders, each by more than any stated margin, and it's otherwise too close to tell if one is within that margin. Signs are counted likewise. A percentage is null where the mean size is within the margin. Agreement between methods doesn't show that they're right.", "quantities": [{"quantity": "adsorption energy, in eV", "methods_and_checks": ["Plane-wave PAW DFT, with one adsorbate in a periodic slab's cell. A learned potential proposed the poses, r²SCAN+rVV10 relaxed the best, and the other functionals took its lowest structure, which they relaxed again on metals and left as it was elsewhere, so another form may be lower in them. Each value is for the lowest structure found in which the adsorbate stays whole, counted from the clean slab and the free adsorbate, and is negative for binding. A member that reacted in every start, or in effect in its lowest structure, is missing. Reactions weren't searched for and no barrier was calculated, so a member with no remark on a lower product may be only metastable too. Members can also differ in their cell, as each one's coverage shows, and unlike surfaces in their slab's thickness and in how fully they're ended."], "members": [{"member": "bare bixbyite In₂O₃(111)", "note": "0.6 per nm²; no bond to the surface; on a denser k-mesh than usual; this state may have a partly filled band, so its energy may depend more than usual on the coverage; its class is unchecked against measurements; its own record has a doubt", "r²SCAN+rVV10": -1.53, "rev-vdW-DF2": -1.86, "RPBE-D3": -1.69}, {"member": "fluorinated bixbyite In₂O₃(111), with 3.4 bridging F per nm²", "note": "0.6 per nm²; no bond to the surface, with 1 In–F bond of the slab opened; on a denser k-mesh than usual; this state may have a partly filled band, so its energy may depend more than usual on the coverage; its class is unchecked against measurements; its own record has a doubt", "r²SCAN+rVV10": -1.52, "rev-vdW-DF2": -1.88, "RPBE-D3": -1.83}, {"member": "hydroxylated bixbyite In₂O₃(111), with 3.4 bridging OH per nm²", "note": "0.6 per nm²; no bond to the surface; on a denser k-mesh than usual; this state may have a partly filled band, so its energy may depend more than usual on the coverage; its class is unchecked against measurements; its own record has a doubt", "r²SCAN+rVV10": -1.13, "rev-vdW-DF2": -1.21, "RPBE-D3": -1.16}], "agreement": {"margin": 0.05, "all methods": {"on_each_member's_sign": {"agree": 3, "disagree": 0}, "on_each_pair's_order": {"agree": 2, "disagree": 0, "too_close_to_tell": 1}}, "rev-vdW-DF2 against r²SCAN+rVV10": {"on_each_member's_sign": {"agree": 3, "disagree": 0}, "on_each_pair's_order": {"agree": 2, "disagree": 0, "too_close_to_tell": 1}, "mean_difference": -0.257, "mean_absolute_difference_as_percent_of_the_mean_size": 18.4, "mean_absolute_difference_in_changes_between_members_as_percent_of_their_mean_size": 70.0}, "RPBE-D3 against r²SCAN+rVV10": {"on_each_member's_sign": {"agree": 3, "disagree": 0}, "on_each_pair's_order": {"agree": 2, "disagree": 0, "too_close_to_tell": 1}, "mean_difference": -0.167, "mean_absolute_difference_as_percent_of_the_mean_size": 12.0, "mean_absolute_difference_in_changes_between_members_as_percent_of_their_mean_size": 70.0}}}]}